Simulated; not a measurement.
{"material": "amorphous Si₅₇Ta₂₀Mg₁₅Al₈ oxynitride with 26% N", "family": "silicate, aluminate and oxynitride glasses", "design": {"Al": 8, "Mg": 15, "Sr": 0, "La": 0, "Y": 0, "Sc": 0, "Ta": 20, "Ti": 0, "nitrogen": 26}, "nominal_atomic_percent": {"Si": 21.19, "Ta": 7.43, "Mg": 5.58, "Al": 2.97, "O": 46.49, "N": 16.34}, "method": "One small cell of this glass, which a learned potential quenched from the melt. r²SCAN in the DFT code relaxed the atoms without spin, in a cell whose volume the potential had set, and HSE06 was run on the result. A gap lies between a cell's highest filled and lowest empty levels at Γ, so tail and defect states count. The formation energy is from the elements' crystals and O₂ and N₂ molecules, with no correction. The quench is many orders of magnitude faster than any real melt's, and the glass has no hydrogen or pores, so a deposited film may be denser or lighter. This composition may crystallise, unmix or lose nitrogen when it is really melted.", "check_against_measurements": "None of these values has been checked against measurements.", "atoms_in_the_cell": {"Al": 3, "Mg": 4, "N": 13, "O": 38, "Si": 17, "Ta": 6}, "shows_crystalline_order": false, "formation_energy_ev_per_atom": -2.409, "r2scan_gap_ev": 2.546, "hse06_gap_ev": 3.462, "relaxation": {"converged": true, "steps": 9, "energy_change_ev": -0.505, "largest_force_left_ev_per_angstrom": 0.045}, "structure_from_the_learned_potential": {"cubic_cell_side_angstrom": 10.266, "positions_angstrom": {"Al": [[1.03, 4.688, 2.734], [4.047, 4.931, 7.746], [6.378, 0.069, 0.727]], "Mg": [[2.598, 7.831, 6.434], [9.813, 7.999, 5.208], [0.731, 3.365, 0.035], [5.458, 9.375, 6.02]], "N": [[1.156, 0.218, 2.544], [3.704, 1.647, 2.629], [2.654, 5.883, 7.038], [6.858, 4.921, 0.34], [10.122, 6.849, 6.95], [7.274, 0.247, 6.255], [9.013, 6.753, 9.847], [7.367, 3.81, 3.035], [4.891, 4.131, 1.818], [5.521, 5.388, 6.651], [1.411, 8.018, 4.339], [2.931, 8.011, 2.334], [9.084, 2.241, 4.689]], "O": [[4.397, 5.153, 9.447], [3.434, 8.623, 9.949], [9.44, 9.089, 8.103], [1.531, 1.856, 8.935], [8.8, 1.785, 1.689], [5.139, 3.032, 4.349], [0.443, 0.898, 6.368], [7.882, 4.493, 5.576], [0.952, 7.596, 9.505], [5.642, 5.673, 3.949], [5.101, 9.457, 1.393], [9.852, 4.661, 3.711], [1.628, 2.148, 4.368], [9.015, 3.894, 0.094], [3.573, 3.215, 7.747], [6.619, 0.333, 9.268], [3.888, 7.157, 4.949], [6.381, 7.787, 5.431], [4.225, 8.642, 7.363], [0.824, 4.644, 8.909], [0.2, 8.231, 1.732], [3.495, 2.566, 0.085], [5.993, 1.895, 1.005], [9.059, 1.62, 8.279], [2.383, 5.458, 3.51], [3.9, 0.686, 8.639], [4.957, 6.832, 1.082], [7.949, 5.045, 8.09], [4.369, 0.451, 5.13], [9.028, 9.504, 3.954], [1.36, 3.033, 1.98], [6.352, 0.922, 3.498], [7.856, 9.606, 1.302], [0.568, 3.608, 6.2], [6.584, 2.979, 7.408], [0.687, 5.641, 1.299], [0.009, 0.179, 10.175], [1.9, 9.442, 7.9]], "Si": [[4.434, 2.547, 1.374], [3.434, 9.391, 8.531], [1.972, 1.719, 2.838], [9.873, 7.549, 8.482], [5.429, 6.516, 5.333], [0.4, 2.21, 5.415], [1.479, 8.814, 2.797], [8.233, 5.25, 9.668], [8.587, 3.862, 4.265], [3.155, 2.125, 8.814], [4.123, 8.229, 1.123], [5.204, 5.343, 0.529], [5.687, 4.209, 3.363], [2.731, 7.0, 3.766], [6.95, 4.524, 6.91], [4.802, 1.436, 3.989], [0.199, 6.974, 0.565]], "Ta": [[0.352, 0.363, 8.236], [7.307, 1.289, 7.85], [0.944, 5.201, 7.197], [7.936, 0.627, 4.521], [7.522, 3.216, 1.237], [9.571, 0.023, 1.578]]}}, "structure_relaxed_by_dft": {"cubic_cell_side_angstrom": 10.266, "positions_angstrom": {"Al": [[1.042, 4.693, 2.703], [4.073, 4.868, 7.708], [6.455, 10.263, 0.706]], "Mg": [[2.51, 7.683, 6.442], [9.823, 7.968, 5.241], [0.618, 3.215, 10.218], [5.335, 9.339, 5.979]], "N": [[1.129, 0.257, 2.576], [3.699, 1.647, 2.637], [2.63, 5.729, 7.023], [6.861, 5.001, 0.293], [10.241, 6.919, 7.007], [7.13, 0.28, 6.277], [9.03, 6.798, 9.85], [7.373, 3.817, 3.103], [5.08, 4.026, 1.761], [5.529, 5.398, 6.631], [1.373, 7.968, 4.306], [2.917, 8.068, 2.333], [9.07, 2.198, 4.696]], "O": [[4.399, 5.117, 9.427], [3.497, 8.562, 9.913], [9.481, 9.153, 8.187], [1.608, 1.869, 8.817], [8.771, 1.885, 1.685], [5.116, 3.02, 4.377], [0.497, 0.831, 6.286], [7.922, 4.524, 5.591], [0.965, 7.657, 9.594], [5.602, 5.671, 3.916], [5.159, 9.398, 1.367], [9.904, 4.613, 3.746], [1.627, 2.235, 4.347], [8.943, 3.906, 0.112], [3.717, 3.131, 7.714], [6.688, 0.341, 9.261], [3.846, 7.129, 4.94], [6.324, 7.789, 5.397], [4.126, 8.568, 7.306], [0.827, 4.645, 8.98], [0.161, 8.354, 1.728], [3.565, 2.503, 0.05], [6.02, 1.801, 1.02], [9.082, 1.677, 8.142], [2.437, 5.446, 3.422], [3.953, 0.616, 8.609], [4.89, 6.777, 1.138], [7.997, 5.137, 8.067], [4.253, 0.457, 5.14], [8.952, 9.456, 4.164], [1.356, 3.026, 1.915], [6.304, 0.877, 3.555], [7.959, 9.611, 1.307], [0.501, 3.532, 6.281], [6.633, 3.055, 7.493], [0.613, 5.737, 1.378], [0.029, 0.468, 10.151], [1.875, 9.464, 7.973]], "Si": [[4.472, 2.451, 1.35], [3.432, 9.343, 8.513], [1.964, 1.746, 2.834], [9.935, 7.596, 8.526], [5.395, 6.511, 5.314], [0.401, 2.198, 5.407], [1.446, 8.844, 2.808], [8.259, 5.302, 9.654], [8.623, 3.836, 4.3], [3.245, 2.071, 8.767], [4.116, 8.213, 1.115], [5.205, 5.339, 0.495], [5.691, 4.184, 3.405], [2.719, 6.999, 3.73], [6.972, 4.581, 6.922], [4.767, 1.426, 4.03], [0.158, 7.052, 0.619]], "Ta": [[0.384, 0.414, 8.155], [7.306, 1.333, 7.838], [0.909, 5.156, 7.25], [7.881, 0.614, 4.579], [7.388, 3.318, 1.263], [9.595, 0.192, 1.525]]}}, "run_times": ["a learned potential's quench at 7 K/ps in LAMMPS, 4 melts to a run, 4 runs (399 to 401 atoms): 3,219 to 3,299 s each on 4 vCPUs (Intel Xeon).", "a learned potential's quench of 6 small cells in LAMMPS (81 atoms): 218 s on 4 vCPUs (AMD EPYC).", "r²SCAN relaxation, 6 runs (78 to 83 atoms): 53 to 82 s each on 16 vCPUs (Intel Xeon).", "r²SCAN single point, 6 runs (78 to 83 atoms): 8 to 13 s each on 16 vCPUs (Intel Xeon).", "HSE06 single point, 6 runs (78 to 83 atoms): 18 to 49 s each on 16 vCPUs (Intel Xeon)."]}